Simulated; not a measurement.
{"series": "Adsorption of light diatomic gases on β-Si₃N₄(0001) with 6.0 F and 6.0 NH per nm²", "what_changes": "the molecule", "about": "These values are gathered from the members' own records, and the series may have further members that aren't given here. A pair of members is compared in the methods that have both. The methods disagree on it if two put it in opposite orders, each by more than any stated margin, and it's otherwise too close to tell if one is within that margin. Signs are counted likewise. A percentage is null where the mean size is within the margin. Agreement between methods doesn't show that they're right.", "quantities": [{"quantity": "adsorption energy, in eV", "methods_and_checks": ["Plane-wave PAW DFT, with one adsorbate in a periodic slab's cell. A learned potential proposed the poses, r²SCAN+rVV10 relaxed the best, and the other functionals took its lowest structure, which they relaxed again on metals and left as it was elsewhere, so another form may be lower in them. Each value is for the lowest structure found in which the adsorbate stays whole, counted from the clean slab and the free adsorbate, and is negative for binding. A member that reacted in every start, or in effect in its lowest structure, is missing. Reactions weren't searched for and no barrier was calculated, so a member with no remark on a lower product may be only metastable too. Members can also differ in their cell, as each one's coverage shows, and unlike surfaces in their slab's thickness and in how fully they're ended."], "members": [{"member": "H2", "note": "0.7 per nm²; no bond to the surface; its class is unchecked against measurements", "r²SCAN+rVV10": -0.07, "rev-vdW-DF2": -0.07, "RPBE-D3": -0.1, "HSE06-D3": -0.09, "ωB97M-V": -0.09}, {"member": "N2", "note": "0.7 per nm²; no bond to the surface; its class is unchecked against measurements", "r²SCAN+rVV10": -0.16, "rev-vdW-DF2": -0.14, "RPBE-D3": -0.16, "HSE06-D3": -0.16, "ωB97M-V": -0.16}, {"member": "CO", "note": "0.7 per nm²; no bond to the surface; its class is unchecked against measurements", "r²SCAN+rVV10": -0.18, "rev-vdW-DF2": -0.17, "RPBE-D3": -0.19, "HSE06-D3": -0.21, "ωB97M-V": -0.19}, {"member": "NO", "note": "0.7 per nm²; hydrogen-bonded; its class is unchecked against measurements", "r²SCAN+rVV10": -0.21, "rev-vdW-DF2": -0.18, "RPBE-D3": -0.17, "HSE06-D3": -0.18, "ωB97M-V": -0.19}, {"member": "O2", "note": "0.7 per nm²; no bond to the surface; its class is unchecked against measurements", "r²SCAN+rVV10": -0.17, "rev-vdW-DF2": -0.12, "RPBE-D3": -0.12, "HSE06-D3": -0.12, "ωB97M-V": -0.15}], "agreement": {"margin": 0.05, "all methods": {"on_each_member's_sign": {"agree": 5, "disagree": 0}, "on_each_pair's_order": {"agree": 3, "disagree": 0, "too_close_to_tell": 7}}, "rev-vdW-DF2 against r²SCAN+rVV10": {"on_each_member's_sign": {"agree": 5, "disagree": 0}, "on_each_pair's_order": {"agree": 3, "disagree": 0, "too_close_to_tell": 7}, "mean_difference": 0.022, "mean_absolute_difference_as_percent_of_the_mean_size": 13.9, "mean_absolute_difference_in_changes_between_members_as_percent_of_their_mean_size": 40.0}, "RPBE-D3 against r²SCAN+rVV10": {"on_each_member's_sign": {"agree": 5, "disagree": 0}, "on_each_pair's_order": {"agree": 3, "disagree": 0, "too_close_to_tell": 7}, "mean_difference": 0.01, "mean_absolute_difference_as_percent_of_the_mean_size": 16.5, "mean_absolute_difference_in_changes_between_members_as_percent_of_their_mean_size": 70.0}, "HSE06-D3 against r²SCAN+rVV10": {"on_each_member's_sign": {"agree": 5, "disagree": 0}, "on_each_pair's_order": {"agree": 3, "disagree": 0, "too_close_to_tell": 7}, "mean_difference": 0.006, "mean_absolute_difference_as_percent_of_the_mean_size": 16.5, "mean_absolute_difference_in_changes_between_members_as_percent_of_their_mean_size": 70.0}, "ωB97M-V against r²SCAN+rVV10": {"on_each_member's_sign": {"agree": 5, "disagree": 0}, "on_each_pair's_order": {"agree": 4, "disagree": 0, "too_close_to_tell": 6}, "mean_difference": 0.002, "mean_absolute_difference_as_percent_of_the_mean_size": 8.9, "mean_absolute_difference_in_changes_between_members_as_percent_of_their_mean_size": 36.7}}}]}